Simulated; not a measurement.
{"formula": "Rb4RhSbBr12", "space_group": "P4/mmm", "property": "orbital make-up of the electronic states", "method": {"name": "r²SCAN+rVV10, with Löwdin's projections of the states", "program": "our DFT code", "known_error": "In our tests on 61 crystals, our DFT code and VASP agreed within 0.05 eV on a centre and 1 point on a share nine times in ten, but another choice of orbitals often changes a share by 10 to 60% of itself, and typically moves a centre by 0.1 eV, or by 0.3 for an early metal's d and 0.7 for a metal's p."}, "notes": ["Our DFT code projects the states on free atoms' orbitals, made orthogonal by Löwdin's method, and our own script averages over energy, so counts and shares are approximate.", "A shell's centre is the mean energy of the middle 80% of its filled states, over all its element's atoms, and its marks are the means around their 10% and 90% points. Its count includes its share of the bonds, so a formally empty shell has one too.", "Energies are from the Fermi level, and states are counted down to −12 eV, or −17 for Rb 4p, Sb 5s, Sb 5p and Br 4p. A shell may have gaps between its marks, so its centre is a mean and needn't be a level. Weight in a distant band can pull a mark far out, and the centre too.", "Densities of states are of both spins, and are converged to about 5%, except beside narrow peaks and in dips. Those at the Fermi level are averaged over about 0.1 eV, so beside a steep edge they take in its tail.", "The empty d shell of Rb isn't projected on, though those of Ca, Sr and Ba are. So the other atoms' figures take in part of that weight, and can read up to about a fifth higher than they would beside one of those three.", "The rest of the states lies in shells that aren't named, such as most elements' outer s, or in no orbital, as between the atoms. Most metals' empty p shells aren't projected on, so their neighbours' counts and shares take in part of that weight.", "These states are calculated without spin–orbit coupling, which would split Br 4p, Rb 4p and Sb 5p.", "The remaining notes are on the crystal's structure and ground state.", "Without a U, r²SCAN+rVV10 can turn an insulating oxide or halide with moments into a metal.", "r²SCAN+rVV10 can give a metal moments that are too large, or that the real one lacks, and can choose the wrong order."], "values": {"filled_shells": {"Rb 4p": {"electrons_per_atom": 6.0, "centre_eV": -9.95, "lower_mark_eV": -10.0, "upper_mark_eV": -9.9}, "Rh 4d": {"electrons_per_atom": 7.8, "centre_eV": -1.94, "lower_mark_eV": -3.7, "upper_mark_eV": -0.2}, "Sb 5s": {"electrons_per_atom": 1.5, "centre_eV": -10.76, "lower_mark_eV": -16.2, "upper_mark_eV": -7.9}, "Sb 5p": {"electrons_per_atom": 2.4, "centre_eV": null, "lower_mark_eV": null, "upper_mark_eV": -4.8}, "Br 4p": {"electrons_per_atom": 5.4, "centre_eV": -2.28, "lower_mark_eV": -4.2, "upper_mark_eV": -0.8}}, "states_at_the_fermi_level_per_eV_per_atom": 0.2, "mean_states_per_eV_per_atom_in_ranges_from_the_fermi_level": {"−1.5 to 0 eV": 0.86, "−0.3 to 0 eV": 0.88, "0 to 0.3 eV": 0.22, "0 to 1.5 eV": 0.074}, "shares_at_the_fermi_level_percent": {"Br 4p": 53, "Rh 4d": 35, "Sb 5s": 10, "the rest": 2}, "states_at_the_fermi_level_per_eV_per_atom_of_its_element": {"Rh 4d": 1.25, "Sb 5s": 0.35, "Sb 5p": 0.003, "Br 4p": 0.16}}, "structure": {"cell": {"a": 7.373, "c": 10.443}, "sites": [["Rb", "4i", 0, 0.5, 0.2281], ["Rh", "1a", 0, 0, 0], ["Sb", "1d", 0.5, 0.5, 0.5], ["Br", "2g", 0, 0, 0.2395], ["Br", "2h", 0.5, 0.5, 0.2512], ["Br", "4j", 0.2394, 0.2394, 0], ["Br", "4k", 0.2512, 0.2512, 0.5]], "relaxed_in": "r²SCAN+rVV10", "starting_structure": "a guess, made by putting other elements into another crystal's structure, and relaxing or resizing it with learned potentials"}, "ground_state": {"method": "r²SCAN+rVV10", "program": "our DFT code", "energy_above_hull_meV_per_atom": 0, "magnetic_order": "ferromagnetic", "kind_of_order_is_decided_in_this_method": false}, "notes_on_the_results": {"notes": ["Part of Sb 5p lies far down, among the s bands, which pull its lower mark down to −15.3 eV, and can pull its centre too, which comes out at −6.96 eV, so neither is given as a value.", "Within 1.5 eV of the Fermi level the density of states, per eV and atom and averaged over about 0.1 eV, is highest (1.31) at −0.25 eV. It stays above half of that from −0.38 to −0.12 eV. Unaveraged, it is under 0.002, as in a gap or a very light band, from about +0.57 to +1.67 eV.", "The remaining notes are on the crystal's structure and ground state.", "The ground state's Fermi level lies about 0.6 eV below a gap of about 1.1 eV, with 2 holes between them for every 18 atoms.", "Spin–orbit coupling takes the ground state's density of states at the Fermi level from 0.20 to 0.29 per eV per atom."]}, "run_times": {"this_property": ["Our DFT code, r²SCAN+rVV10 single point with density of states (18 atoms, 100 k-points, 567-point k-mesh for the density of states, spin-polarised): 2.0 min on 16 vCPUs (Intel Xeon)."]}}